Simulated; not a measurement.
{"material": "P6/mmm TaB₂(10-12) on C222₁ Y₃TaO₇(110)", "family": "metals on semiconductors and insulators", "design": {"substrate": "Y3TaO7", "film": "TaB2", "fit": 1}, "method": "One abrupt interface between two stoichiometric slabs in vacuum, at 0 K, with the film strained to the substrate. Indices are on the axes of each space group's standard setting. Each crystal was relaxed beforehand in r²SCAN+rVV10 in VASP. The learned potential PET-MAD ranked its faces and endings, and with D3 chose the arrangement, and but for magnetic metals and some other magnets set the film's thinning and inner displacements and each slab's far face, which DFT holds as they are. r²SCAN+rVV10 in our DFT code (PAW, 480 eV, dipole correction) relaxed up to 6 Å on each side of the interface, and the same atoms of each slab alone, for up to three pairs of endings. The values are those of the pair with the highest work of separation less the cost of its two cuts, which is the potential's less what the bare slabs gain in DFT. Band edges are those of the unstrained bulk crystals in HSE06, plus any spin–orbit shift from r²SCAN in VASP, lined up by the atoms' potentials in each slab's middle, and followed to the interface along any field there.", "check_against_measurements": {"summary": "The barriers were compared with published measurements on 249 pairs, whatever face was measured and with a pair's two barriers related by its measured gap, and were 0.45 eV off for electrons and 0.53 for holes (root mean square), with the largest misses on wide gaps. Their differences between two substrates under one metal beat predicting none, though for electrons only narrowly without the gaps of over 5 eV, but those between two metals on one substrate didn't: they were 0.44 eV off against 0.38, though 70% of those measured at 0.2 eV or more had the right sign. The works were compared with those of 62 pairs, mostly from liquid drops on ceramics or glass and then raised by 28% (the median by which the solid metals' calculated surface energies exceed their liquids' measured surface tensions), and were 0.76 J/m² too high on average, most of all on nitrides, SiC and diamond, and their differences were worse than predicting none (1.04 against 0.54 J/m²). The dipole is unchecked. Where two metals' barriers were calculated to differ by 0.65 eV or more, the measured difference was typically a third of that, so a ranking of metals is the calculation's, and may not hold in real contacts. The 25 electron barriers that were calculated at 0.6 eV or less, with 1.5 eV or more for holes, were 0.5 eV too low on average. About a fifth of the library was added after this comparison: most of its magnets, ordered alloys and semimetals, every crystal of over 24 atoms, and those with Pr, Nd or a noble gas. Eleven electron barriers with those metals, seven of them Cr's, were then 0.77 eV off, or 0.43 without Cr on BN, which was 2.2 eV too low. Three more were stopped unfinished.", "properties": {"electron barrier": {"bar": "missed, with an error in a change of substrate of 0.63 eV, against a bar of 0.40 and 1.31 for predicting no change", "least_change_taken_as_resolved": "0.65 eV"}, "hole barrier": {"bar": "missed, with an error in a change of substrate of 0.80 eV, against a bar of 0.40 and 1.71 for predicting no change", "least_change_taken_as_resolved": "0.8 eV"}}, "failed": {"a barrier's change between two metals on one substrate": "an error of 0.44 eV, against a bar of 0.40 and 0.38 for predicting no change", "work of separation": "an error in a change of 1.04 J/m², against a bar of 0.45 and 0.54 for predicting no change"}}, "known_limit": "Against measurements of liquid metals on crystals with a gap, this method's works of separation did worse than predicting no change. They are those of ideal, clean faces, and can be many times the measured ones, above all on diamond, SiC and nitrides.", "warnings": ["Nothing tests how far the two crystals would react in time, or whether this interface could be grown. Other faces, endings or oxygen contents can give very different values."], "caution": "Some of these results are doubtful; see the notes after them.", "substrate": {"formula": "Y3TaO7", "space_group": "C222_1", "lattice_lengths_A": [7.451, 10.467, 7.424], "face": "(110)", "cells_in_the_ending": 1, "outer_planes_before_relaxing": "O₃, Y₂ at 0.9 Å, Y₂ at 1.2 Å, O₃ at 1.9 Å (the cut goes through a plane of O₄, and leaves it partly filled, with O₃)", "on_the_relaxed_bare_face": "each element's outermost atom lies at a depth of 0.0 Å for O, 0.7 Å for Y and 4.0 Å for Ta", "hse06_gap_eV": 5.07, "r2scan_rvv10_gap_without_spin_orbit_coupling_eV": 4.06, "spin_orbit_coupling_included": true, "bare_ionisation_energy_eV": 7.09, "bare_electron_affinity_eV": 2.03}, "film": {"formula": "TaB2", "space_group": "P6/mmm", "lattice_lengths_A": [3.082, 3.082, 3.31], "face": "(10-12)", "cells_in_the_ending": 1, "outer_planes_before_relaxing": "Ta, B at 0.5 Å, B at 0.9 Å, Ta at 1.4 Å", "on_the_relaxed_bare_face": "each element's outermost atom lies at a depth of 0.0 Å for B and 0.0 Å for Ta", "note": "The lattice lengths are the unstrained crystal's, and the bare levels the strained film's.", "bare_work_function_eV": 4.23}, "fit": "5 cells of TaB₂(10-12) on 2 of Y₃TaO₇(110), with [10-1-1] along [1-10], in 95.4 Å² and 252 atoms; the film is strained by +2.3% and −3.6% in the plane and +0.9% along its normal", "values": {"electron_barrier_eV": 1.42, "hole_barrier_eV": 3.64, "work_of_separation_J_per_m2": 2.23, "shortest_distance_across_A": 1.48, "interface_dipole_eV": 0.78}, "standard_errors": {}, "definitions": {"electron_barrier_eV": "The substrate's conduction edge less the Fermi level.", "hole_barrier_eV": "The Fermi level less the substrate's valence edge.", "work_of_separation_J_per_m2": "The energy to part the interface into two relaxed slabs, with the film still strained.", "shortest_distance_across_A": "The shortest distance between an atom of the substrate and one of the film.", "interface_dipole_eV": "How far joining raises the film's levels against the substrate's, from where a common vacuum level puts them."}, "search": ["the learned potential PET-MAD, with D3's dispersion, relaxed 64 placings of 4 pairs of endings, and has a work of separation of 2.33 J/m² for this one", "Y₃TaO₇ ends, before relaxing and in one cell of its face, in O₃, Y₂ at 0.9 Å, Y₂ at 1.2 Å, O₃ at 1.9 Å (the cut goes through a plane of O₄, and leaves it partly filled, with O₃)", "TaB₂ ends, before relaxing and in one cell of its face, in Ta, B at 0.5 Å, B at 0.9 Å, Ta at 1.4 Å"], "other_endings": ["in the same DFT with Y₃TaO₇ ending in O, O₃ at 1.5 Å, Y₂Ta₂ at 1.9 Å, O₃ at 2.3 Å (the cut goes through a plane of O₂, and leaves it partly filled, with O), which ranks 0.30 J/m² behind: electron barrier 1.03 eV, hole barrier 4.03 eV, dipole +0.93 eV and work of separation 1.93 J/m², with a bare ionisation energy of 7.33 eV for Y₃TaO₇ and Ta–O nearest across (its joined cell's furthest atom, of O, moved 1.62 Å; less sure, for a rearranged joined cell and a rearranged bare slab)", "in the same DFT with TaB₂ ending in B, B at 0.5 Å, Ta at 0.9 Å, B at 1.4 Å, which ranks 0.49 J/m² behind: electron barrier 1.05 eV, hole barrier 4.02 eV, dipole +1.88 eV and work of separation 1.84 J/m², with a bare work function of 4.96 eV for TaB₂ and B–O nearest across (its joined cell's furthest atom, of O, moved 0.90 Å)"], "bonding": "shortest distance across 1.48 Å (B–O, the film's atom first); contacts within 1.17 times their covalent radii and 0.7 Å of both atoms' shortest: B–O 1.0 per nm² at 1.48 Å, Ta–O 6.3 per nm² at 1.97–2.25 Å, B–Y 7.3 per nm² at 2.97–3.19 Å, Ta–Y 4.2 per nm² at 3.58–3.70 Å", "structure": {"cell_A": [[6.424, 0.0, 0.0], [0.0, 14.849, 0.0], [0.0, 0.0, 43.2]], "symbols": "O O O O Ta Y Y Ta O O O O O O O Y Y Y Y O O O O O O O Ta Y Y Ta O O O O O O O Y Y Y Y O O O O O O O Ta Y Y Ta O O O O O O O Y Y Y Y O O O O O O O Ta Y Y Ta O O O O O O O Y Y Y Y O O O O O O O Ta Y Y Ta O O O O O O O Y Y Y Y O O O O O O O Ta Y Y Ta O O O O O O O Y Y Y Y O O O B B Ta B B Ta B B Ta B B Ta B B Ta B B Ta B B Ta B B Ta B B Ta B B Ta B B Ta B B Ta B B Ta B B Ta B B Ta B B Ta B B Ta B B Ta B B Ta B B Ta B B Ta B B Ta B B Ta B B Ta B B Ta B B Ta B B Ta B B Ta B B Ta B B Ta B B Ta B B Ta B B Ta B B Ta B B Ta B B Ta B B Ta B B Ta B B Ta B B Ta", "substrate_atoms": 132, "positions_from_the_learned_potential_A": [[3.73, 2.91, 6.69], [6.21, 7.15, 7.85], [3.83, 5.58, 7.96], [6.27, 4.0, 7.86], [4.36, 3.65, 8.16], [0.97, 1.96, 8.3], [1.39, 5.59, 8.3], [4.41, 14.79, 8.49], [2.57, 0.38, 8.13], [5.03, 1.82, 8.83], [2.39, 3.6, 8.91], [4.41, 7.16, 10.33], [4.54, 3.87, 10.37], [1.07, 1.75, 10.43], [1.11, 5.65, 10.48], [5.36, 1.85, 11.15], [2.41, 3.73, 11.15], [2.11, 14.85, 11.61], [5.49, 5.47, 11.56], [3.31, 1.87, 12.18], [3.4, 5.57, 12.23], [6.32, 0.19, 12.44], [6.19, 3.4, 12.53], [1.99, 7.24, 13.93], [5.91, 5.57, 14.02], [1.94, 4.02, 14.08], [0.06, 3.71, 14.42], [3.05, 1.91, 14.42], [3.49, 5.62, 14.43], [0.05, 0.0, 14.43], [4.6, 0.31, 14.77], [0.63, 1.86, 14.83], [4.55, 3.52, 14.92], [0.35, 7.12, 16.32], [0.22, 3.9, 16.41], [3.14, 1.86, 16.62], [3.22, 5.57, 16.68], [1.03, 1.8, 17.25], [4.43, 3.71, 17.3], [4.21, 0.0, 17.62], [1.19, 5.51, 17.67], [5.42, 1.86, 18.24], [5.5, 5.57, 18.3], [2.0, 0.19, 18.51], [1.87, 3.4, 18.6], [4.08, 7.25, 20.0], [1.55, 5.56, 20.09], [4.06, 3.98, 20.1], [2.19, 3.7, 20.47], [5.09, 1.92, 20.47], [5.57, 5.57, 20.44], [2.21, 0.0, 20.5], [0.26, 0.27, 20.92], [2.71, 1.84, 20.72], [0.27, 3.45, 20.95], [2.47, 7.0, 22.3], [2.4, 3.73, 22.57], [5.14, 1.97, 22.72], [5.25, 5.33, 22.64], [3.26, 1.7, 23.83], [0.18, 3.71, 23.22], [6.38, 0.03, 23.14], [3.32, 5.51, 23.83], [1.01, 1.63, 24.4], [1.05, 5.77, 24.1], [4.6, 14.85, 24.57], [3.73, 10.34, 6.69], [6.21, 14.58, 7.85], [3.83, 13.0, 7.96], [6.27, 11.42, 7.86], [4.36, 11.08, 8.16], [0.97, 9.38, 8.3], [1.39, 13.02, 8.3], [4.41, 7.37, 8.49], [2.57, 7.81, 8.13], [5.03, 9.25, 8.83], [2.39, 11.03, 8.91], [4.41, 14.58, 10.33], [4.54, 11.3, 10.37], [1.07, 9.17, 10.43], [1.11, 13.08, 10.48], [5.36, 9.28, 11.15], [2.41, 11.15, 11.15], [2.11, 7.42, 11.61], [5.49, 12.89, 11.56], [3.31, 9.29, 12.18], [3.4, 12.99, 12.23], [6.32, 7.61, 12.44], [6.19, 10.83, 12.53], [1.99, 14.66, 13.93], [5.91, 12.99, 14.02], [1.94, 11.44, 14.08], [0.06, 11.14, 14.42], [3.05, 9.33, 14.42], [3.49, 13.05, 14.43], [0.05, 7.42, 14.43], [4.6, 7.73, 14.77], [0.63, 9.28, 14.83], [4.55, 10.95, 14.92], [0.35, 14.54, 16.32], [0.22, 11.32, 16.41], [3.14, 9.28, 16.62], [3.22, 12.99, 16.68], [1.03, 9.23, 17.25], [4.43, 11.14, 17.3], [4.21, 7.42, 17.62], [1.19, 12.94, 17.67], [5.42, 9.28, 18.24], [5.5, 12.99, 18.3], [2.0, 7.61, 18.51], [1.87, 10.83, 18.6], [4.1, 14.6, 20.06], [1.6, 12.99, 20.12], [4.07, 11.38, 20.08], [2.19, 11.12, 20.48], [5.11, 9.33, 20.45], [5.6, 12.96, 20.44], [2.16, 7.42, 20.5], [0.22, 7.7, 20.94], [2.69, 9.28, 20.97], [0.27, 10.9, 20.93], [2.47, 14.68, 22.5], [2.37, 11.42, 22.55], [5.15, 9.53, 22.66], [5.29, 12.89, 22.67], [3.19, 9.07, 23.46], [0.16, 11.1, 23.23], [6.18, 7.42, 23.24], [3.32, 13.03, 23.91], [1.05, 9.06, 24.02], [1.04, 13.35, 24.48], [4.26, 7.41, 24.12], [2.84, 0.05, 36.51], [2.04, 13.41, 36.24], [4.35, 13.41, 35.67], [0.45, 13.41, 35.44], [6.11, 11.93, 34.98], [2.06, 0.05, 34.31], [4.55, 0.05, 33.86], [3.75, 13.42, 33.4], [6.18, 13.42, 32.97], [2.18, 13.42, 32.46], [1.41, 11.93, 32.0], [3.86, 0.05, 31.54], [6.3, 0.05, 31.07], [5.54, 13.41, 30.61], [1.57, 13.41, 30.13], [4.0, 13.41, 29.66], [3.23, 11.92, 29.18], [5.66, 0.05, 28.74], [1.68, 0.05, 28.27], [0.87, 13.43, 27.86], [3.33, 13.42, 27.38], [5.65, 13.48, 26.78], [4.98, 12.0, 26.32], [0.91, 12.03, 26.12], [2.84, 3.02, 36.51], [2.04, 1.53, 36.24], [4.35, 1.54, 35.67], [0.45, 1.54, 35.44], [6.11, 0.05, 34.98], [2.06, 3.02, 34.31], [4.55, 3.02, 33.86], [3.75, 1.54, 33.4], [6.18, 1.54, 32.97], [2.18, 1.54, 32.46], [1.41, 0.05, 32.0], [3.86, 3.02, 31.54], [6.3, 3.02, 31.07], [5.54, 1.54, 30.61], [1.57, 1.54, 30.13], [4.0, 1.54, 29.66], [3.24, 0.05, 29.2], [5.65, 3.01, 28.68], [1.67, 3.01, 28.28], [0.87, 1.52, 27.86], [3.33, 1.53, 27.36], [5.65, 1.47, 26.75], [4.92, 0.04, 26.04], [1.0, 0.05, 26.07], [2.84, 5.99, 36.51], [2.04, 4.5, 36.24], [4.35, 4.51, 35.67], [0.45, 4.51, 35.44], [6.11, 3.02, 34.98], [2.06, 5.99, 34.31], [4.55, 5.99, 33.86], [3.75, 4.51, 33.4], [6.18, 4.51, 32.97], [2.18, 4.51, 32.46], [1.41, 3.02, 32.0], [3.86, 5.99, 31.54], [6.3, 5.99, 31.07], [5.54, 4.51, 30.59], [1.57, 4.51, 30.13], [4.0, 4.51, 29.63], [3.24, 3.02, 29.19], [5.67, 5.98, 28.69], [1.67, 5.99, 28.25], [0.88, 4.49, 27.85], [3.32, 4.5, 27.28], [5.67, 4.46, 26.62], [4.99, 2.95, 26.31], [0.94, 2.92, 26.12], [2.84, 8.96, 36.51], [2.04, 7.47, 36.24], [4.35, 7.48, 35.67], [0.45, 7.48, 35.44], [6.11, 5.99, 34.98], [2.06, 8.96, 34.31], [4.55, 8.96, 33.86], [3.75, 7.48, 33.4], [6.18, 7.48, 32.97], [2.18, 7.48, 32.46], [1.41, 5.99, 32.0], [3.86, 8.96, 31.54], [6.3, 8.96, 31.07], [5.54, 7.48, 30.58], [1.57, 7.48, 30.11], [4.0, 7.48, 29.62], [3.23, 5.99, 29.16], [5.67, 8.97, 28.69], [1.67, 8.96, 28.24], [0.88, 7.48, 27.77], [3.32, 7.48, 27.28], [5.73, 7.47, 26.66], [4.97, 5.97, 26.41], [0.92, 5.88, 26.02], [2.84, 11.93, 36.51], [2.04, 10.44, 36.24], [4.35, 10.45, 35.67], [0.45, 10.44, 35.44], [6.11, 8.96, 34.98], [2.06, 11.93, 34.31], [4.55, 11.93, 33.86], [3.75, 10.45, 33.4], [6.18, 10.45, 32.97], [2.18, 10.45, 32.46], [1.41, 8.96, 32.0], [3.86, 11.93, 31.54], [6.3, 11.93, 31.07], [5.54, 10.44, 30.59], [1.56, 10.44, 30.13], [4.0, 10.44, 29.62], [3.23, 8.96, 29.15], [5.65, 11.94, 28.68], [1.67, 11.94, 28.28], [0.88, 10.45, 27.85], [3.32, 10.46, 27.25], [5.66, 10.48, 26.6], [4.98, 8.97, 26.39], [0.93, 9.07, 26.0]], "relaxed_positions_A": [[3.73, 2.91, 6.69], [6.21, 7.15, 7.85], [3.83, 5.58, 7.96], [6.27, 4.0, 7.86], [4.36, 3.65, 8.16], [0.97, 1.96, 8.3], [1.39, 5.59, 8.3], [4.41, 14.79, 8.49], [2.57, 0.38, 8.13], [5.03, 1.82, 8.83], [2.39, 3.6, 8.91], [4.41, 7.16, 10.33], [4.54, 3.87, 10.37], [1.07, 1.75, 10.43], [1.11, 5.65, 10.48], [5.36, 1.85, 11.15], [2.41, 3.73, 11.15], [2.11, 14.85, 11.61], [5.49, 5.47, 11.56], [3.31, 1.87, 12.18], [3.4, 5.57, 12.23], [6.32, 0.19, 12.44], [6.19, 3.4, 12.53], [1.99, 7.24, 13.93], [5.91, 5.57, 14.02], [1.94, 4.02, 14.08], [0.06, 3.71, 14.42], [3.05, 1.91, 14.42], [3.49, 5.62, 14.43], [0.05, 0.0, 14.43], [4.6, 0.31, 14.77], [0.63, 1.86, 14.83], [4.55, 3.52, 14.92], [0.35, 7.12, 16.32], [0.22, 3.9, 16.41], [3.14, 1.86, 16.62], [3.22, 5.57, 16.68], [1.03, 1.8, 17.25], [4.43, 3.71, 17.3], [4.21, 0.0, 17.62], [1.19, 5.51, 17.67], [5.42, 1.86, 18.24], [5.5, 5.57, 18.3], [2.0, 0.19, 18.51], [1.87, 3.4, 18.6], [4.15, 7.35, 19.91], [1.25, 5.57, 19.83], [4.09, 3.89, 19.95], [2.21, 3.9, 20.51], [5.09, 1.94, 20.46], [5.45, 5.56, 20.46], [2.21, 0.08, 20.49], [0.26, 0.24, 20.9], [2.66, 1.9, 20.67], [0.31, 3.48, 20.96], [2.86, 5.77, 21.46], [2.42, 3.54, 22.63], [5.16, 1.95, 22.71], [5.34, 5.32, 22.69], [3.24, 1.74, 23.8], [0.22, 3.68, 23.21], [6.38, 0.03, 23.13], [3.32, 5.44, 23.7], [1.02, 1.56, 24.45], [1.16, 5.96, 24.03], [4.57, 14.85, 24.56], [3.73, 10.34, 6.69], [6.21, 14.58, 7.85], [3.83, 13.0, 7.96], [6.27, 11.42, 7.86], [4.36, 11.08, 8.16], [0.97, 9.38, 8.3], [1.39, 13.02, 8.3], [4.41, 7.37, 8.49], [2.57, 7.81, 8.13], [5.03, 9.25, 8.83], [2.39, 11.03, 8.91], [4.41, 14.58, 10.33], [4.54, 11.3, 10.37], [1.07, 9.17, 10.43], [1.11, 13.08, 10.48], [5.36, 9.28, 11.15], [2.41, 11.15, 11.15], [2.11, 7.42, 11.61], [5.49, 12.89, 11.56], [3.31, 9.29, 12.18], [3.4, 12.99, 12.23], [6.32, 7.61, 12.44], [6.19, 10.83, 12.53], [1.99, 14.66, 13.93], [5.91, 12.99, 14.02], [1.94, 11.44, 14.08], [0.06, 11.14, 14.42], [3.05, 9.33, 14.42], [3.49, 13.05, 14.43], [0.05, 7.42, 14.43], [4.6, 7.73, 14.77], [0.63, 9.28, 14.83], [4.55, 10.95, 14.92], [0.35, 14.54, 16.32], [0.22, 11.32, 16.41], [3.14, 9.28, 16.62], [3.22, 12.99, 16.68], [1.03, 9.23, 17.25], [4.43, 11.14, 17.3], [4.21, 7.42, 17.62], [1.19, 12.94, 17.67], [5.42, 9.28, 18.24], [5.5, 12.99, 18.3], [2.0, 7.61, 18.51], [1.87, 10.83, 18.6], [4.11, 14.62, 20.06], [1.66, 12.97, 20.16], [4.09, 11.32, 20.07], [2.21, 11.06, 20.49], [5.12, 9.32, 20.5], [5.61, 12.95, 20.45], [2.19, 7.28, 20.42], [0.36, 7.64, 21.14], [2.64, 9.17, 20.96], [0.29, 10.88, 20.91], [2.47, 14.72, 22.51], [2.43, 11.4, 22.55], [5.15, 9.6, 22.69], [5.3, 12.91, 22.66], [3.29, 9.44, 23.85], [0.21, 11.07, 23.21], [6.04, 7.46, 23.32], [3.31, 13.07, 23.85], [1.12, 9.01, 23.97], [1.06, 13.34, 24.49], [3.87, 7.46, 23.56], [2.88, 0.03, 36.53], [2.08, 13.4, 36.26], [4.4, 13.4, 35.68], [0.5, 13.4, 35.45], [6.16, 11.91, 35.0], [2.11, 0.03, 34.33], [4.6, 0.03, 33.88], [3.8, 13.4, 33.42], [6.23, 13.4, 32.99], [2.23, 13.4, 32.47], [1.45, 11.91, 32.02], [3.91, 0.03, 31.56], [6.34, 0.04, 31.07], [5.58, 13.38, 30.63], [1.61, 13.39, 30.15], [4.02, 13.39, 29.69], [3.27, 11.9, 29.21], [5.7, 0.04, 28.79], [1.68, 0.03, 28.31], [0.89, 13.4, 27.87], [3.35, 13.41, 27.43], [5.61, 13.48, 26.78], [4.93, 11.99, 26.39], [0.84, 11.98, 26.14], [2.88, 3.0, 36.53], [2.08, 1.52, 36.26], [4.4, 1.52, 35.68], [0.5, 1.52, 35.45], [6.16, 0.04, 35.0], [2.11, 3.0, 34.33], [4.6, 3.0, 33.88], [3.8, 1.52, 33.42], [6.23, 1.52, 32.99], [2.23, 1.52, 32.47], [1.45, 0.03, 32.02], [3.91, 3.0, 31.56], [6.34, 3.02, 31.08], [5.58, 1.54, 30.62], [1.61, 1.53, 30.15], [4.02, 1.53, 29.68], [3.26, 0.04, 29.23], [5.7, 3.0, 28.74], [1.71, 3.01, 28.28], [0.89, 1.52, 27.87], [3.35, 1.5, 27.41], [5.61, 1.43, 26.76], [4.86, 0.02, 26.01], [0.94, 0.03, 26.09], [2.88, 5.97, 36.53], [2.08, 4.49, 36.26], [4.4, 4.49, 35.68], [0.5, 4.49, 35.45], [6.16, 3.0, 35.0], [2.11, 5.97, 34.33], [4.6, 5.97, 33.88], [3.8, 4.49, 33.42], [6.23, 4.49, 32.99], [2.23, 4.49, 32.47], [1.45, 3.0, 32.02], [3.91, 5.97, 31.56], [6.34, 5.98, 31.07], [5.58, 4.5, 30.6], [1.61, 4.5, 30.15], [4.05, 4.5, 29.62], [3.27, 3.01, 29.21], [5.72, 5.98, 28.69], [1.72, 5.98, 28.22], [0.97, 4.48, 27.86], [3.38, 4.46, 27.27], [5.45, 4.41, 25.93], [4.94, 2.92, 26.38], [0.85, 2.93, 26.14], [2.88, 8.94, 36.53], [2.08, 7.46, 36.26], [4.4, 7.46, 35.68], [0.5, 7.46, 35.45], [6.16, 5.97, 35.0], [2.11, 8.94, 34.33], [4.6, 8.94, 33.88], [3.8, 7.46, 33.42], [6.23, 7.46, 32.99], [2.23, 7.46, 32.47], [1.45, 5.97, 32.02], [3.91, 8.94, 31.56], [6.34, 8.94, 31.07], [5.59, 7.46, 30.56], [1.62, 7.46, 30.11], [4.03, 7.46, 29.62], [3.27, 5.98, 29.16], [5.71, 8.94, 28.69], [1.71, 8.94, 28.22], [0.94, 7.46, 27.74], [3.38, 7.46, 27.31], [5.63, 7.46, 26.43], [4.96, 5.93, 26.32], [0.87, 5.84, 25.97], [2.88, 11.91, 36.53], [2.08, 10.43, 36.26], [4.4, 10.43, 35.68], [0.5, 10.43, 35.45], [6.16, 8.94, 35.0], [2.11, 11.91, 34.33], [4.6, 11.91, 33.88], [3.8, 10.43, 33.42], [6.23, 10.43, 32.99], [2.23, 10.43, 32.47], [1.45, 8.94, 32.02], [3.91, 11.91, 31.56], [6.34, 11.9, 31.08], [5.58, 10.42, 30.6], [1.61, 10.42, 30.15], [4.05, 10.42, 29.62], [3.27, 8.94, 29.16], [5.7, 11.92, 28.76], [1.7, 11.91, 28.29], [0.96, 10.43, 27.86], [3.38, 10.46, 27.28], [5.42, 10.52, 25.87], [4.95, 8.99, 26.32], [0.85, 9.09, 25.99]], "largest_force_eV_per_A": 0.077}, "notes_on_the_results": {"warnings": ["Y₃TaO₇'s bare levels, and so the dipole, are those of its partly filled plane, and may be far from a real surface's. So may the line-up, where the crystals hardly bond.", "The joined cell has rearranged, moving an atom of O in Y₃TaO₇ by 1.7 Å, and another search could end elsewhere."]}, "run_times": ["structure search with the learned potential PET-MAD and D3 (252 atoms): 871 s on 16 vCPUs (AMD EPYC).", "r²SCAN+rVV10 potentials and edges of a bulk crystal in our DFT code (22 atoms): 15 s on 16 vCPUs (AMD EPYC).", "HSE06 band edges of a bulk crystal in our DFT code (22 atoms): 13 s on 60 vCPUs (AMD EPYC).", "r²SCAN+rVV10 relaxation of a slab in our DFT code, 7 runs (120 to 252 atoms): 135 to 2,502 s each on 16 vCPUs (AMD EPYC, Intel Xeon).", "r²SCAN+rVV10 single point of a slab in our DFT code, 3 runs (252 atoms): 182 to 325 s each on 60 vCPUs (AMD EPYC, Intel Xeon).", "r²SCAN+rVV10 single point of a slab in our DFT code, 4 runs (120 to 132 atoms): 66 to 137 s each on 16 vCPUs (AMD EPYC)."]}